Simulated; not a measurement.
{"material": "Fm-3m MgO(100) on P-3m1 Ge₂Sb₂Te₅(0001)", "family": "junctions of semiconductors and insulators", "design": {"substrate": "Ge2Sb2Te5", "film": "MgO", "fit": 1}, "method": "One abrupt interface between two stoichiometric slabs in vacuum, at 0 K, with the film strained to the substrate. Indices are on the axes of each space group's standard setting. Each crystal was relaxed beforehand in r²SCAN+rVV10 in VASP. The learned potential PET-MAD ranked its faces and endings, and with D3 chose the arrangement, and but for magnetic metals and some other magnets set the film's thinning and inner displacements and each slab's far face, which DFT holds as they are. r²SCAN+rVV10 in our DFT code (PAW, 480 eV, dipole correction) relaxed up to 6 Å on each side of the interface, and the same atoms of each slab alone, for up to three pairs of endings. The values are those of the pair with the highest work of separation less the cost of its two cuts, which is the potential's less what the bare slabs gain in DFT. Band edges are those of the unstrained bulk crystals in HSE06, plus any spin–orbit shift from r²SCAN in VASP, lined up by the atoms' potentials in each slab's middle, and followed to the interface along any field there.", "check_against_measurements": {"summary": "The valence offsets were compared with published measurements on 103 pairs, whatever face was measured, and the conduction offsets on 40, many of them derived from measured gaps. They were 0.91 and 0.93 eV off (root mean square). Half of the valence offsets were within 0.38 eV, but 19 missed by over 1 eV, and the worst by 3.9 eV. Sorted afterwards, those with a face that is said to be made neutral by a partly filled plane, or with a warning of a field, did no better than predicting no change, and those with a gap of over 6 eV were about 1.2 eV off. The work and the dipole are unchecked. About a fifth of the library was added after this comparison: most of its magnets, ordered alloys and semimetals, every crystal of over 24 atoms, and those with Pr, Nd or a noble gas.", "properties": {"valence offset": {"bar": "missed, with a mean error in a change of 0.92 eV, against a bar of 0.35 and 1.76 for predicting no change", "least_change_taken_as_resolved": "0.95 eV"}, "conduction offset": {"bar": "missed, with a mean error in a change of 0.70 eV, against a bar of 0.35 and 1.42 for predicting no change", "least_change_taken_as_resolved": "0.95 eV"}}}, "known_limit": "Our DFT code often warns that a k-mesh, which is shifted off Γ, lacks the crystal's symmetry. For 107 bulk crystals with that warning, the HSE06 gaps were within 0.1 eV of VASP's. Its effect on the slabs is untested.", "warnings": ["Spin–orbit coupling may close or invert Ge₂Sb₂Te₅'s gap, which these edges don't allow for, so they may be out by a few tenths of an eV.", "Ge₂Sb₂Te₅ is a small ordered cell, which stands for a crystal whose mixed atoms are usually disordered. Its gap and band edges may differ from a random one's by a few tenths of an eV.", "Nothing tests how far the two crystals would react in time, or whether this interface could be grown. Other faces, endings or oxygen contents can give very different values."], "substrate": {"formula": "Ge2Sb2Te5", "space_group": "P-3m1", "lattice_lengths_A": [4.243, 4.243, 17.33], "face": "(0001)", "cells_in_the_ending": 1, "outer_planes_before_relaxing": "Te, Sb at 1.7 Å", "on_the_relaxed_bare_face": "each element's outermost atom lies at a depth of 0.0 Å for Te, 1.7 Å for Sb and 5.4 Å for Ge", "hse06_gap_eV": 0.33, "r2scan_rvv10_gap_without_spin_orbit_coupling_eV": 0.37, "spin_orbit_coupling_included": true, "bare_ionisation_energy_eV": 4.68, "bare_electron_affinity_eV": 4.35}, "film": {"formula": "MgO", "space_group": "Fm-3m", "lattice_lengths_A": [4.185, 4.185, 4.185], "face": "(100)", "cells_in_the_ending": 1, "outer_planes_before_relaxing": "MgO, MgO at 2.1 Å", "on_the_relaxed_bare_face": "each element's outermost atom lies at a depth of 0.0 Å for O and 0.0 Å for Mg", "note": "The lattice lengths are the unstrained crystal's, and the bare levels the strained film's.", "hse06_gap_eV": 6.69, "r2scan_rvv10_gap_without_spin_orbit_coupling_eV": 5.78, "spin_orbit_coupling_included": false, "bare_ionisation_energy_eV": 6.28, "bare_electron_affinity_eV": -0.42}, "fit": "9 cells of MgO(100) on 5 of Ge₂Sb₂Te₅(0001), with [001] along [11-20], in 78.0 Å² and 252 atoms; the film is strained by +1.4% and −2.4% in the plane and +0.6% along its normal", "values": {"valence_offset_eV": -1.65, "conduction_offset_eV": 4.71, "work_of_separation_J_per_m2": 0.32, "shortest_distance_across_A": 3.39, "interface_dipole_eV": -0.06, "alignment": "straddling (type I), with the lower conduction edge in Ge₂Sb₂Te₅ and the higher valence edge in Ge₂Sb₂Te₅"}, "standard_errors": {}, "definitions": {"valence_offset_eV": "The film's valence edge less the substrate's.", "conduction_offset_eV": "The film's conduction edge less the substrate's.", "work_of_separation_J_per_m2": "The energy to part the interface into two relaxed slabs, with the film still strained.", "shortest_distance_across_A": "The shortest distance between an atom of the substrate and one of the film.", "interface_dipole_eV": "How far joining raises the film's levels against the substrate's, from where a common vacuum level puts them."}, "search": ["the learned potential PET-MAD, with D3's dispersion, relaxed 32 placings, and has a work of separation of 0.51 J/m² for this one", "Ge₂Sb₂Te₅ ends, before relaxing and in one cell of its face, in Te, Sb at 1.7 Å", "MgO ends, before relaxing and in one cell of its face, in MgO, MgO at 2.1 Å"], "other_endings": [], "bonding": "shortest distance across 3.39 Å (Mg–Te, the film's atom first); contacts within 1.17 times their covalent radii and 0.7 Å of both atoms' shortest: none", "structure": {"cell_A": [[4.243, 0.0, 0.0], [-2.122, 18.374, 0.0], [0.0, 0.0, 64.8]], "symbols": "Te Sb Te Ge Te Ge Te Sb Te Te Sb Te Ge Te Ge Te Sb Te Te Sb Te Ge Te Ge Te Sb Te Te Sb Te Ge Te Ge Te Sb Te Te Sb Te Ge Te Ge Te Sb Te Te Sb Te Ge Te Ge Te Sb Te Te Sb Te Ge Te Ge Te Sb Te Te Sb Te Ge Te Ge Te Sb Te Te Sb Te Ge Te Ge Te Sb Te Te Sb Te Ge Te Ge Te Sb Te Mg O Mg O Mg O Mg O Mg O Mg O Mg O Mg O Mg O Mg O Mg O Mg O Mg O Mg O Mg O Mg O Mg O Mg O Mg O Mg O Mg O Mg O Mg O Mg O Mg O Mg O Mg O Mg O Mg O Mg O Mg O Mg O Mg O Mg O Mg O Mg O Mg O Mg O Mg O Mg O Mg O Mg O Mg O Mg O Mg O Mg O Mg O Mg O Mg O Mg O Mg O Mg O Mg O Mg O Mg O Mg O Mg O Mg O Mg O Mg O Mg O Mg O Mg O Mg O Mg O Mg O Mg O Mg O Mg O Mg O Mg O Mg O Mg O Mg O Mg O Mg O Mg O Mg O Mg O Mg O Mg O", "substrate_atoms": 90, "positions_from_the_learned_potential_A": [[2.12, 1.23, 6.62], [0.01, 0.0, 8.33], [0.0, 2.45, 10.35], [2.12, 1.22, 12.01], [0.0, 0.0, 13.72], [0.0, 2.45, 15.44], [2.12, 1.22, 17.1], [0.0, 0.0, 19.13], [0.0, 2.45, 20.83], [2.12, 1.22, 23.94], [0.0, 0.0, 25.65], [0.0, 2.45, 27.68], [2.12, 1.22, 29.34], [0.0, 0.0, 31.05], [0.0, 2.45, 32.77], [2.09, 1.23, 34.47], [0.03, 0.01, 36.45], [0.05, 2.47, 38.15], [0.0, 4.9, 6.62], [2.13, 3.68, 8.33], [2.12, 6.13, 10.35], [0.0, 4.9, 12.01], [2.12, 3.67, 13.72], [2.12, 6.12, 15.44], [0.0, 4.9, 17.1], [2.12, 3.67, 19.13], [2.12, 6.12, 20.83], [0.0, 4.9, 23.94], [2.12, 3.67, 25.65], [2.12, 6.12, 27.68], [0.0, 4.9, 29.34], [2.12, 3.67, 31.05], [2.12, 6.12, 32.77], [0.02, 4.9, 34.46], [2.11, 3.68, 36.44], [2.09, 6.15, 38.14], [2.12, 8.58, 6.62], [0.01, 7.35, 8.33], [0.0, 9.8, 10.35], [2.12, 8.57, 12.01], [0.0, 7.35, 13.72], [0.0, 9.8, 15.44], [2.12, 8.57, 17.1], [0.0, 7.35, 19.13], [0.0, 9.8, 20.83], [2.12, 8.57, 23.94], [0.0, 7.35, 25.65], [0.0, 9.8, 27.68], [2.12, 8.57, 29.34], [0.0, 7.35, 31.05], [0.0, 9.8, 32.77], [2.11, 8.58, 34.46], [-0.03, 7.36, 36.43], [-0.04, 9.79, 38.16], [0.0, 12.25, 6.62], [2.13, 11.03, 8.33], [2.12, 13.48, 10.35], [0.0, 12.25, 12.01], [2.12, 11.02, 13.72], [2.12, 13.47, 15.44], [0.0, 12.25, 17.1], [2.12, 11.02, 19.13], [2.12, 13.47, 20.83], [0.0, 12.25, 23.94], [2.12, 11.02, 25.65], [2.12, 13.47, 27.68], [0.0, 12.25, 29.34], [2.12, 11.02, 31.05], [2.12, 13.47, 32.77], [-0.03, 12.25, 34.47], [2.15, 11.02, 36.44], [2.18, 13.46, 38.16], [2.12, 15.93, 6.62], [0.01, 14.7, 8.33], [0.0, 17.15, 10.35], [2.12, 15.92, 12.01], [0.0, 14.7, 13.72], [0.0, 17.15, 15.44], [2.12, 15.92, 17.1], [0.0, 14.7, 19.13], [0.0, 17.15, 20.83], [2.12, 15.92, 23.94], [0.0, 14.7, 25.65], [0.0, 17.15, 27.68], [2.12, 15.92, 29.34], [0.0, 14.7, 31.05], [0.0, 17.15, 32.77], [2.15, 15.93, 34.48], [-0.04, 14.7, 36.45], [-0.07, 17.15, 38.16], [1.09, 2.77, 58.16], [3.21, 2.77, 58.18], [3.21, 2.77, 56.07], [1.09, 2.77, 56.05], [1.09, 2.77, 53.97], [3.21, 2.77, 53.95], [3.21, 2.78, 51.86], [3.21, 0.73, 51.86], [1.09, 2.78, 49.76], [3.21, 2.78, 49.76], [3.21, 2.78, 47.65], [3.21, 4.82, 47.65], [1.09, 2.77, 45.54], [3.21, 2.77, 45.57], [3.2, 2.77, 43.44], [1.08, 2.77, 43.47], [1.08, 2.77, 41.31], [3.19, 2.77, 41.37], [1.09, 6.86, 58.16], [3.21, 6.86, 58.18], [3.21, 6.86, 56.07], [1.09, 6.86, 56.05], [1.09, 6.86, 53.97], [3.21, 6.86, 53.95], [3.21, 6.86, 51.86], [3.21, 4.82, 51.86], [1.09, 6.86, 49.76], [3.21, 6.86, 49.76], [3.21, 6.86, 47.65], [3.21, 8.9, 47.65], [1.09, 6.86, 45.54], [3.21, 6.86, 45.57], [3.21, 6.86, 43.43], [1.09, 6.85, 43.47], [1.09, 6.85, 41.32], [3.22, 6.86, 41.36], [3.21, 4.81, 58.16], [1.09, 4.81, 58.18], [1.09, 4.81, 56.07], [3.21, 4.81, 56.05], [3.21, 4.82, 53.97], [1.09, 4.82, 53.95], [1.09, 4.82, 51.86], [1.09, 2.78, 51.86], [3.21, 4.82, 49.76], [1.09, 4.82, 49.76], [1.09, 4.82, 47.65], [1.09, 6.86, 47.65], [3.21, 4.82, 45.54], [1.09, 4.82, 45.57], [1.09, 4.81, 43.43], [3.21, 4.82, 43.47], [3.2, 4.81, 41.33], [1.08, 4.81, 41.36], [1.09, 10.94, 58.16], [-1.03, 10.94, 58.18], [-1.03, 10.94, 56.07], [1.09, 10.94, 56.05], [1.09, 10.94, 53.97], [-1.04, 10.94, 53.95], [-1.03, 10.94, 51.86], [3.21, 8.9, 51.86], [1.09, 10.94, 49.76], [-1.03, 10.94, 49.76], [-1.03, 10.94, 47.65], [-1.03, 12.98, 47.65], [1.09, 10.94, 45.54], [-1.04, 10.94, 45.57], [-1.04, 10.94, 43.43], [1.08, 10.94, 43.47], [1.08, 10.94, 41.33], [-1.04, 10.95, 41.36], [3.21, 8.9, 58.16], [1.09, 8.9, 58.18], [1.09, 8.9, 56.07], [3.21, 8.9, 56.05], [3.21, 8.9, 53.97], [1.09, 8.9, 53.95], [1.09, 8.9, 51.86], [1.09, 6.86, 51.86], [3.21, 8.9, 49.76], [1.09, 8.9, 49.76], [1.09, 8.9, 47.65], [1.09, 10.94, 47.65], [3.21, 8.9, 45.53], [1.09, 8.9, 45.57], [1.09, 8.9, 43.43], [3.21, 8.9, 43.47], [3.22, 8.9, 41.32], [1.1, 8.89, 41.36], [1.09, 15.02, 58.16], [-1.03, 15.02, 58.18], [-1.03, 15.02, 56.07], [1.09, 15.02, 56.05], [1.09, 15.02, 53.97], [-1.04, 15.02, 53.95], [-1.03, 15.02, 51.86], [-1.03, 12.98, 51.86], [1.09, 15.02, 49.76], [-1.03, 15.02, 49.76], [-1.03, 15.02, 47.65], [-1.03, 17.07, 47.65], [1.09, 15.02, 45.54], [-1.03, 15.02, 45.57], [-1.03, 15.02, 43.43], [1.09, 15.02, 43.47], [1.09, 15.02, 41.34], [-1.03, 15.03, 41.36], [-1.03, 12.98, 58.16], [1.09, 12.98, 58.18], [1.09, 12.98, 56.07], [-1.04, 12.98, 56.05], [-1.04, 12.98, 53.97], [1.09, 12.98, 53.95], [1.09, 12.98, 51.86], [1.09, 10.94, 51.86], [-1.03, 12.98, 49.76], [1.09, 12.98, 49.76], [1.09, 12.98, 47.65], [1.09, 15.02, 47.65], [-1.04, 12.98, 45.54], [1.09, 12.98, 45.57], [1.08, 12.98, 43.44], [-1.04, 12.98, 43.47], [-1.04, 12.98, 41.31], [1.07, 12.98, 41.37], [3.21, 0.73, 58.16], [1.09, 0.73, 58.18], [1.09, 0.73, 56.07], [3.21, 0.73, 56.05], [3.21, 0.73, 53.97], [1.09, 0.73, 53.95], [1.09, 0.73, 51.86], [-1.03, 17.07, 51.86], [3.21, 0.73, 49.76], [1.09, 0.73, 49.76], [1.09, 0.73, 47.65], [1.09, 2.78, 47.65], [3.21, 0.73, 45.54], [1.09, 0.73, 45.57], [1.09, 0.73, 43.44], [3.21, 0.73, 43.48], [3.21, 0.73, 41.34], [1.09, 0.73, 41.36], [-1.03, 17.06, 58.16], [1.09, 17.06, 58.18], [1.09, 17.06, 56.07], [-1.04, 17.06, 56.05], [-1.04, 17.06, 53.97], [1.09, 17.06, 53.95], [1.09, 17.07, 51.86], [1.09, 15.02, 51.86], [-1.03, 17.07, 49.76], [1.09, 17.07, 49.76], [1.09, 17.07, 47.65], [3.21, 0.73, 47.65], [-1.03, 17.06, 45.54], [1.09, 17.07, 45.57], [1.09, 17.06, 43.44], [-1.03, 17.06, 43.47], [-1.03, 17.06, 41.31], [1.1, 17.06, 41.37]], "relaxed_positions_A": [[2.12, 1.23, 6.62], [0.01, 0.0, 8.33], [0.0, 2.45, 10.35], [2.12, 1.22, 12.01], [0.0, 0.0, 13.72], [0.0, 2.45, 15.44], [2.12, 1.22, 17.1], [0.0, 0.0, 19.13], [0.0, 2.45, 20.83], [2.12, 1.22, 23.94], [0.0, 0.0, 25.65], [0.0, 2.45, 27.68], [2.12, 1.22, 29.34], [0.0, 0.0, 31.05], [0.0, 2.45, 32.77], [2.1, 1.21, 34.45], [0.04, 0.01, 36.45], [0.02, 2.44, 38.16], [0.0, 4.9, 6.62], [2.13, 3.68, 8.33], [2.12, 6.13, 10.35], [0.0, 4.9, 12.01], [2.12, 3.67, 13.72], [2.12, 6.12, 15.44], [0.0, 4.9, 17.1], [2.12, 3.67, 19.13], [2.12, 6.12, 20.83], [0.0, 4.9, 23.94], [2.12, 3.67, 25.65], [2.12, 6.12, 27.68], [0.0, 4.9, 29.34], [2.12, 3.67, 31.05], [2.12, 6.12, 32.77], [0.01, 4.89, 34.45], [2.1, 3.68, 36.44], [2.12, 6.11, 38.16], [2.12, 8.58, 6.62], [0.01, 7.35, 8.33], [0.0, 9.8, 10.35], [2.12, 8.57, 12.01], [0.0, 7.35, 13.72], [0.0, 9.8, 15.44], [2.12, 8.57, 17.1], [0.0, 7.35, 19.13], [0.0, 9.8, 20.83], [2.12, 8.57, 23.94], [0.0, 7.35, 25.65], [0.0, 9.8, 27.68], [2.12, 8.57, 29.34], [0.0, 7.35, 31.05], [0.0, 9.8, 32.77], [2.12, 8.56, 34.45], [-0.0, 7.36, 36.45], [-0.02, 9.78, 38.16], [0.0, 12.25, 6.62], [2.13, 11.03, 8.33], [2.12, 13.48, 10.35], [0.0, 12.25, 12.01], [2.12, 11.02, 13.72], [2.12, 13.47, 15.44], [0.0, 12.25, 17.1], [2.12, 11.02, 19.13], [2.12, 13.47, 20.83], [0.0, 12.25, 23.94], [2.12, 11.02, 25.65], [2.12, 13.47, 27.68], [0.0, 12.25, 29.34], [2.12, 11.02, 31.05], [2.12, 13.47, 32.77], [-0.01, 12.24, 34.45], [2.15, 11.04, 36.45], [2.15, 13.46, 38.17], [2.12, 15.93, 6.62], [0.01, 14.7, 8.33], [0.0, 17.15, 10.35], [2.12, 15.92, 12.01], [0.0, 14.7, 13.72], [0.0, 17.15, 15.44], [2.12, 15.92, 17.1], [0.0, 14.7, 19.13], [0.0, 17.15, 20.83], [2.12, 15.92, 23.94], [0.0, 14.7, 25.65], [0.0, 17.15, 27.68], [2.12, 15.92, 29.34], [0.0, 14.7, 31.05], [0.0, 17.15, 32.77], [2.14, 15.91, 34.45], [-0.04, 14.71, 36.45], [-0.03, 17.14, 38.16], [1.09, 2.77, 58.23], [3.21, 2.77, 58.24], [3.21, 2.77, 56.13], [1.08, 2.77, 56.11], [1.08, 2.77, 54.03], [3.21, 2.77, 54.01], [3.21, 2.77, 51.93], [3.21, 0.73, 51.93], [1.09, 2.77, 49.82], [3.21, 2.77, 49.82], [3.21, 2.77, 47.72], [3.21, 4.82, 47.72], [1.09, 2.77, 45.61], [3.21, 2.77, 45.61], [3.21, 2.77, 43.5], [1.08, 2.77, 43.5], [1.09, 2.77, 41.4], [3.2, 2.77, 41.38], [1.09, 6.85, 58.23], [3.21, 6.85, 58.24], [3.21, 6.85, 56.13], [1.08, 6.85, 56.11], [1.08, 6.85, 54.03], [3.21, 6.86, 54.01], [3.21, 6.86, 51.93], [3.21, 4.82, 51.93], [1.09, 6.86, 49.82], [3.21, 6.86, 49.82], [3.21, 6.86, 47.72], [3.21, 8.9, 47.72], [1.09, 6.86, 45.61], [3.21, 6.86, 45.61], [3.21, 6.86, 43.5], [1.09, 6.86, 43.5], [1.09, 6.86, 41.4], [3.21, 6.86, 41.38], [3.21, 4.81, 58.23], [1.09, 4.81, 58.24], [1.09, 4.81, 56.13], [3.21, 4.81, 56.11], [3.21, 4.81, 54.03], [1.09, 4.81, 54.01], [1.09, 4.82, 51.93], [1.09, 2.77, 51.93], [3.21, 4.82, 49.82], [1.09, 4.82, 49.82], [1.09, 4.82, 47.72], [1.09, 6.86, 47.72], [3.21, 4.82, 45.61], [1.09, 4.82, 45.61], [1.09, 4.81, 43.5], [3.21, 4.82, 43.5], [3.21, 4.82, 41.4], [1.08, 4.81, 41.37], [1.09, 10.94, 58.23], [-1.04, 10.94, 58.24], [-1.04, 10.94, 56.13], [1.08, 10.94, 56.11], [1.08, 10.94, 54.03], [-1.04, 10.94, 54.01], [-1.03, 10.94, 51.93], [3.21, 8.9, 51.93], [1.09, 10.94, 49.82], [-1.03, 10.94, 49.82], [-1.03, 10.94, 47.72], [-1.03, 12.98, 47.72], [1.09, 10.94, 45.61], [-1.04, 10.94, 45.61], [-1.04, 10.94, 43.5], [1.09, 10.94, 43.5], [1.09, 10.94, 41.41], [-1.04, 10.94, 41.38], [3.21, 8.89, 58.23], [1.09, 8.9, 58.24], [1.09, 8.9, 56.13], [3.21, 8.9, 56.11], [3.21, 8.9, 54.03], [1.09, 8.9, 54.01], [1.09, 8.9, 51.93], [1.09, 6.86, 51.93], [3.21, 8.9, 49.82], [1.09, 8.9, 49.82], [1.09, 8.9, 47.72], [1.09, 10.94, 47.72], [3.21, 8.9, 45.61], [1.09, 8.9, 45.61], [1.09, 8.9, 43.5], [3.21, 8.9, 43.5], [3.21, 8.9, 41.4], [1.09, 8.9, 41.38], [1.09, 15.02, 58.23], [-1.04, 15.02, 58.24], [-1.04, 15.02, 56.13], [1.08, 15.02, 56.11], [1.08, 15.02, 54.03], [-1.04, 15.02, 54.01], [-1.03, 15.02, 51.93], [-1.03, 12.98, 51.93], [1.09, 15.02, 49.82], [-1.03, 15.02, 49.82], [-1.03, 15.02, 47.72], [-1.03, 17.06, 47.72], [1.09, 15.02, 45.61], [-1.03, 15.02, 45.61], [-1.03, 15.02, 43.5], [1.09, 15.02, 43.51], [1.09, 15.02, 41.41], [-1.03, 15.02, 41.37], [-1.04, 12.98, 58.23], [1.09, 12.98, 58.24], [1.09, 12.98, 56.13], [-1.04, 12.98, 56.11], [-1.04, 12.98, 54.03], [1.09, 12.98, 54.01], [1.09, 12.98, 51.93], [1.09, 10.94, 51.93], [-1.03, 12.98, 49.82], [1.09, 12.98, 49.82], [1.09, 12.98, 47.72], [1.09, 15.02, 47.72], [-1.04, 12.98, 45.61], [1.09, 12.98, 45.61], [1.09, 12.98, 43.5], [-1.04, 12.98, 43.5], [-1.04, 12.98, 41.4], [1.08, 12.98, 41.38], [3.21, 0.73, 58.23], [1.09, 0.73, 58.24], [1.09, 0.73, 56.13], [3.21, 0.73, 56.11], [3.21, 0.73, 54.03], [1.09, 0.73, 54.01], [1.09, 0.73, 51.93], [-1.03, 17.06, 51.93], [3.21, 0.73, 49.82], [1.09, 0.73, 49.82], [1.09, 0.73, 47.72], [1.09, 2.77, 47.72], [3.21, 0.73, 45.61], [1.09, 0.73, 45.61], [1.09, 0.73, 43.5], [3.21, 0.73, 43.5], [3.21, 0.73, 41.41], [1.09, 0.73, 41.37], [-1.04, 17.06, 58.23], [1.09, 17.06, 58.24], [1.09, 17.06, 56.13], [-1.04, 17.06, 56.11], [-1.04, 17.06, 54.03], [1.09, 17.06, 54.01], [1.09, 17.06, 51.93], [1.09, 15.02, 51.93], [-1.03, 17.06, 49.82], [1.09, 17.06, 49.82], [1.09, 17.06, 47.72], [3.21, 0.73, 47.72], [-1.03, 17.06, 45.61], [1.09, 17.06, 45.61], [1.09, 17.06, 43.5], [-1.03, 17.06, 43.5], [-1.03, 17.06, 41.4], [1.09, 17.06, 41.38]], "largest_force_eV_per_A": 0.076}, "run_times": ["structure search with the learned potential PET-MAD and D3 (252 atoms): 281 s on 16 vCPUs (AMD EPYC).", "r²SCAN+rVV10 potentials and edges of a bulk crystal in our DFT code, 2 runs (2 to 9 atoms): 6 to 9 s each on 16 vCPUs (AMD EPYC, Intel Xeon).", "HSE06 band edges of a bulk crystal in our DFT code, 2 runs (2 to 9 atoms): 4 to 17 s each on 16 vCPUs (AMD EPYC).", "r²SCAN+rVV10 relaxation of a slab in our DFT code, 3 runs (90 to 252 atoms): 160 to 3,487 s each on 16 vCPUs (AMD EPYC).", "r²SCAN+rVV10 single point of a slab in our DFT code, 3 runs (90 to 252 atoms): 118 to 962 s each on 16 vCPUs (AMD EPYC)."]}